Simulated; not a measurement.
{"series": "The 180° wall on (10-10), the zigzag inversion boundary IDB*, in AlN, with Y in place of Al, neutral, at (0.333, 0.667, 0) of the non-polar parent's cell", "what_changes": "the biaxial strain", "about": "These values are gathered from the members' own records, and the series may have further members that aren't given here. A pair of members is compared in the methods that have both. The methods disagree on it if two put it in opposite orders, each by more than any stated margin, and it's otherwise too close to tell if one is within that margin. Signs are counted likewise. A percentage is null where the mean size is within the margin. Agreement between methods doesn't show that they're right.", "quantities": [{"quantity": "the defect's binding energy to the wall, in eV", "methods_and_checks": ["Plane-wave PAW DFT at 0 K in the DFT code. The structures are r²SCAN+rVV10's, and the other methods are single points on those, scaled to their own lattices. No measured binding energy was found. In cells of 1.5 to 2.25 times the area, those of 54 cases in wurtzites changed on average by 7% of their mean size (one more took another form), three in PbTiO₃ by 27% and nine in HfO₂ by 23%."], "members": [{"member": "−2%", "r²SCAN+rVV10": 0.049, "r²SCAN": 0.05, "PBEsol": 0.038, "LDA": 0.041, "HSE06": 0.043}, {"member": "0%", "r²SCAN+rVV10": 0.06, "r²SCAN": 0.052, "PBEsol": 0.077, "LDA": 0.081, "HSE06": 0.073}, {"member": "+2%", "r²SCAN+rVV10": 0.148, "r²SCAN": 0.141, "PBEsol": 0.157, "LDA": 0.164, "HSE06": 0.155}, {"member": "+4%", "r²SCAN+rVV10": 0.195, "r²SCAN": 0.189, "PBEsol": 0.197, "LDA": 0.205, "HSE06": 0.198}], "agreement": {"margin": 0.02, "all methods": {"on_each_member's_sign": {"agree": 4, "disagree": 0}, "on_each_pair's_order": {"agree": 5, "disagree": 0, "too_close_to_tell": 1}}, "r²SCAN against r²SCAN+rVV10": {"on_each_member's_sign": {"agree": 4, "disagree": 0}, "on_each_pair's_order": {"agree": 5, "disagree": 0, "too_close_to_tell": 1}, "mean_difference": -0.005, "mean_absolute_difference_as_percent_of_the_mean_size": 4.9, "mean_absolute_difference_in_changes_between_members_as_percent_of_their_mean_size": 5.3}, "PBEsol against r²SCAN+rVV10": {"on_each_member's_sign": {"agree": 4, "disagree": 0}, "on_each_pair's_order": {"agree": 5, "disagree": 0, "too_close_to_tell": 1}, "mean_difference": 0.00425, "mean_absolute_difference_as_percent_of_the_mean_size": 8.6, "mean_absolute_difference_in_changes_between_members_as_percent_of_their_mean_size": 17.3}, "LDA against r²SCAN+rVV10": {"on_each_member's_sign": {"agree": 4, "disagree": 0}, "on_each_pair's_order": {"agree": 5, "disagree": 0, "too_close_to_tell": 1}, "mean_difference": 0.00975, "mean_absolute_difference_as_percent_of_the_mean_size": 12.2, "mean_absolute_difference_in_changes_between_members_as_percent_of_their_mean_size": 17.7}, "HSE06 against r²SCAN+rVV10": {"on_each_member's_sign": {"agree": 4, "disagree": 0}, "on_each_pair's_order": {"agree": 5, "disagree": 0, "too_close_to_tell": 1}, "mean_difference": 0.00425, "mean_absolute_difference_as_percent_of_the_mean_size": 6.4, "mean_absolute_difference_in_changes_between_members_as_percent_of_their_mean_size": 11.6}}}, {"quantity": "the barrier of the step through the defect, as the mean of its two directions, less the clean wall's, in eV", "methods_and_checks": ["Plane-wave PAW DFT at 0 K in the DFT code. The structures are r²SCAN+rVV10's, and the other methods are single points on those, scaled to their own lattices. These barriers are for a periodic cell, and none has been checked against a measurement. In AlN eight defects' effects on one changed by 100% of their mean size, on average, in a cell of twice the area. The wall was held flat, so that all the rows of atoms in one plane reverse together. A wall that moves row by row meets lower barriers."], "members": [{"member": "−2%", "r²SCAN+rVV10": 0.306, "r²SCAN": 0.314, "PBEsol": 0.251, "LDA": 0.253, "HSE06": 0.302}, {"member": "0%", "r²SCAN+rVV10": 0.216, "r²SCAN": 0.224, "PBEsol": 0.17, "LDA": 0.173, "HSE06": 0.213}, {"member": "+2%", "r²SCAN+rVV10": 0.142, "r²SCAN": 0.149, "PBEsol": 0.106, "LDA": 0.108, "HSE06": 0.14}, {"member": "+4%", "r²SCAN+rVV10": 0.083, "r²SCAN": 0.089, "PBEsol": 0.056, "LDA": 0.057, "HSE06": 0.082}], "agreement": {"margin": 0.02, "all methods": {"on_each_member's_sign": {"agree": 4, "disagree": 0}, "on_each_pair's_order": {"agree": 6, "disagree": 0}}, "r²SCAN against r²SCAN+rVV10": {"on_each_member's_sign": {"agree": 4, "disagree": 0}, "on_each_pair's_order": {"agree": 6, "disagree": 0}, "mean_difference": 0.00725, "mean_absolute_difference_as_percent_of_the_mean_size": 3.9, "mean_absolute_difference_in_changes_between_members_as_percent_of_their_mean_size": 0.9}, "PBEsol against r²SCAN+rVV10": {"on_each_member's_sign": {"agree": 4, "disagree": 0}, "on_each_pair's_order": {"agree": 6, "disagree": 0}, "mean_difference": -0.041, "mean_absolute_difference_as_percent_of_the_mean_size": 22.0, "mean_absolute_difference_in_changes_between_members_as_percent_of_their_mean_size": 12.7}, "LDA against r²SCAN+rVV10": {"on_each_member's_sign": {"agree": 4, "disagree": 0}, "on_each_pair's_order": {"agree": 6, "disagree": 0}, "mean_difference": -0.039, "mean_absolute_difference_as_percent_of_the_mean_size": 20.9, "mean_absolute_difference_in_changes_between_members_as_percent_of_their_mean_size": 12.1}, "HSE06 against r²SCAN+rVV10": {"on_each_member's_sign": {"agree": 4, "disagree": 0}, "on_each_pair's_order": {"agree": 6, "disagree": 0}, "mean_difference": -0.0025, "mean_absolute_difference_as_percent_of_the_mean_size": 1.3, "mean_absolute_difference_in_changes_between_members_as_percent_of_their_mean_size": 1.3}}}, {"quantity": "the highest climb to pass the defect, in the harder direction, less the clean wall's barrier, in eV", "methods_and_checks": ["Plane-wave PAW DFT at 0 K in the DFT code. The structures are r²SCAN+rVV10's, and the other methods are single points on those, scaled to their own lattices. These barriers are for a periodic cell, and none has been checked against a measurement. In AlN eight defects' effects on one changed by 100% of their mean size, on average, in a cell of twice the area. The wall was held flat, so that all the rows of atoms in one plane reverse together. A wall that moves row by row meets lower barriers."], "members": [{"member": "−2%", "r²SCAN+rVV10": 0.46, "r²SCAN": 0.471, "PBEsol": 0.367, "LDA": 0.377, "HSE06": 0.434}, {"member": "0%", "r²SCAN+rVV10": 0.29, "r²SCAN": 0.294, "PBEsol": 0.243, "LDA": 0.249, "HSE06": 0.287}, {"member": "+2%", "r²SCAN+rVV10": 0.245, "r²SCAN": 0.247, "PBEsol": 0.204, "LDA": 0.211, "HSE06": 0.242}, {"member": "+4%", "r²SCAN+rVV10": 0.204, "r²SCAN": 0.198, "PBEsol": 0.207, "LDA": 0.214, "HSE06": 0.207}], "agreement": {"margin": 0.02, "all methods": {"on_each_member's_sign": {"agree": 4, "disagree": 0}, "on_each_pair's_order": {"agree": 5, "disagree": 0, "too_close_to_tell": 1}}, "r²SCAN against r²SCAN+rVV10": {"on_each_member's_sign": {"agree": 4, "disagree": 0}, "on_each_pair's_order": {"agree": 6, "disagree": 0}, "mean_difference": 0.00275, "mean_absolute_difference_as_percent_of_the_mean_size": 1.9, "mean_absolute_difference_in_changes_between_members_as_percent_of_their_mean_size": 6.5}, "PBEsol against r²SCAN+rVV10": {"on_each_member's_sign": {"agree": 4, "disagree": 0}, "on_each_pair's_order": {"agree": 5, "disagree": 0, "too_close_to_tell": 1}, "mean_difference": -0.0445, "mean_absolute_difference_as_percent_of_the_mean_size": 15.3, "mean_absolute_difference_in_changes_between_members_as_percent_of_their_mean_size": 36.2}, "LDA against r²SCAN+rVV10": {"on_each_member's_sign": {"agree": 4, "disagree": 0}, "on_each_pair's_order": {"agree": 5, "disagree": 0, "too_close_to_tell": 1}, "mean_difference": -0.037, "mean_absolute_difference_as_percent_of_the_mean_size": 14.0, "mean_absolute_difference_in_changes_between_members_as_percent_of_their_mean_size": 35.2}, "HSE06 against r²SCAN+rVV10": {"on_each_member's_sign": {"agree": 4, "disagree": 0}, "on_each_pair's_order": {"agree": 6, "disagree": 0}, "mean_difference": -0.00725, "mean_absolute_difference_as_percent_of_the_mean_size": 2.9, "mean_absolute_difference_in_changes_between_members_as_percent_of_their_mean_size": 10.7}}}]}